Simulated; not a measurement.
{"series": "Adsorption of BuPO3H2 on metals with adsorbed O", "what_changes": "the metal, with its usual cover of O", "about": "These values are gathered from the members' own records, and the series may have further members that aren't given here. A pair of members is compared in the methods that have both. The methods disagree on it if two put it in opposite orders, each by more than any stated margin, and it's otherwise too close to tell if one is within that margin. Signs are counted likewise. A percentage is null where the mean size is within the margin. Agreement between methods doesn't show that they're right.", "quantities": [{"quantity": "adsorption energy, in eV", "methods_and_checks": ["Plane-wave PAW DFT, with one adsorbate in a periodic slab's cell. A learned potential proposed the poses, r²SCAN+rVV10 relaxed the best, and the other functionals took its lowest structure, which they relaxed again on metals and left as it was elsewhere, so another form may be lower in them. Each value is for the lowest structure found in which the adsorbate stays whole, counted from the clean slab and the free adsorbate, and is negative for binding. A member that reacted in every start, or in effect in its lowest structure, is missing. Reactions weren't searched for and no barrier was calculated, so a member with no remark on a lower product may be only metastable too. Members can also differ in their cell, as each one's coverage shows, and unlike surfaces in their slab's thickness and in how fully they're ended."], "members": [{"member": "Mo(110), with half a layer of O in threefold hollows (2×1)", "note": "0.6 per nm²; O bonded to the surface's Mo at 2.18 Å, hydrogen-bonded; the search also met a lower product of a reaction, at -2.72 eV in r²SCAN+rVV10; its class is unchecked against measurements", "r²SCAN+rVV10": -2.46, "rev-vdW-DF2": -2.17, "vdW-DF2": -1.74}, {"member": "Ru(0001), with a quarter layer of O in hcp hollows (2×2)", "note": "0.6 per nm²; O bonded to the surface's Ru at 2.08 Å, hydrogen-bonded; its class is unchecked against measurements", "r²SCAN+rVV10": -2.27, "rev-vdW-DF2": -1.95, "vdW-DF2": -1.68}, {"member": "W(110), with half a layer of O in threefold hollows (2×1)", "note": "0.6 per nm²; O bonded to the surface's W at 2.18 Å, hydrogen-bonded; its class is unchecked against measurements", "r²SCAN+rVV10": -2.21, "rev-vdW-DF2": -1.93, "vdW-DF2": -1.52}], "agreement": {"margin": 0.05, "all methods": {"on_each_member's_sign": {"agree": 3, "disagree": 0}, "on_each_pair's_order": {"agree": 2, "disagree": 0, "too_close_to_tell": 1}}, "rev-vdW-DF2 against r²SCAN+rVV10": {"on_each_member's_sign": {"agree": 3, "disagree": 0}, "on_each_pair's_order": {"agree": 2, "disagree": 0, "too_close_to_tell": 1}, "mean_difference": 0.297, "mean_absolute_difference_as_percent_of_the_mean_size": 12.8, "mean_absolute_difference_in_changes_between_members_as_percent_of_their_mean_size": 16.0}, "vdW-DF2 against r²SCAN+rVV10": {"on_each_member's_sign": {"agree": 3, "disagree": 0}, "on_each_pair's_order": {"agree": 3, "disagree": 0}, "mean_difference": 0.667, "mean_absolute_difference_as_percent_of_the_mean_size": 28.8, "mean_absolute_difference_in_changes_between_members_as_percent_of_their_mean_size": 52.0}}}]}